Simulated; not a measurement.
{"series": "Adsorption of the compounds SiX4 on bare MgO(100)", "what_changes": "the ligands", "about": "These values are gathered from the members' own records, and the series may have further members that aren't given here. A pair of members is compared in the methods that have both. The methods disagree on it if two put it in opposite orders, each by more than any stated margin, and it's otherwise too close to tell if one is within that margin. Signs are counted likewise. A percentage is null where the mean size is within the margin. Agreement between methods doesn't show that they're right.", "quantities": [{"quantity": "adsorption energy, in eV", "methods_and_checks": ["Plane-wave PAW DFT, with one adsorbate in a periodic slab's cell. A learned potential proposed the poses, r²SCAN+rVV10 relaxed the best, and the other functionals took its lowest structure, which they relaxed again on metals and left as it was elsewhere, so another form may be lower in them. Each value is for the lowest structure found in which the adsorbate stays whole, counted from the clean slab and the free adsorbate, and is negative for binding. A member that reacted in every start, or in effect in its lowest structure, is missing. Reactions weren't searched for and no barrier was calculated, so a member with no remark on a lower product may be only metastable too. Members can also differ in their cell, as each one's coverage shows, and unlike surfaces in their slab's thickness and in how fully they're ended."], "members": [{"member": "SiH4", "note": "0.7 per nm²; no bond to the surface; its class is unchecked against measurements", "r²SCAN+rVV10": -0.34, "rev-vdW-DF2": -0.25, "RPBE-D3": -0.45, "HSE06-D3": -0.48, "ωB97M-V": -0.35}, {"member": "SiF4", "note": "0.7 per nm²; Si bonded to the surface's O at 1.64 Å; its class is unchecked against measurements", "r²SCAN+rVV10": -1.94, "rev-vdW-DF2": -1.49, "RPBE-D3": -1.35, "HSE06-D3": -2.0, "ωB97M-V": -1.87}, {"member": "SiCl4", "note": "0.7 per nm²; Si bonded to the surface's O at 1.65 Å, with 1 Mg–O bond of the slab opened; its class is unchecked against measurements", "r²SCAN+rVV10": -1.56, "rev-vdW-DF2": -1.27, "RPBE-D3": -1.39, "HSE06-D3": -2.01, "ωB97M-V": -1.61}, {"member": "SiMe4", "note": "0.7 per nm²; no bond to the surface; its class is unchecked against measurements", "r²SCAN+rVV10": -0.42, "rev-vdW-DF2": -0.32, "RPBE-D3": -0.59, "HSE06-D3": -0.63, "ωB97M-V": -0.44}, {"member": "Si(OEt)4", "note": "0.7 per nm²; Si bonded to the surface's O at 1.67 Å; its class is unchecked against measurements", "r²SCAN+rVV10": -2.18, "rev-vdW-DF2": -1.72, "RPBE-D3": -2.06, "HSE06-D3": -2.61, "ωB97M-V": -2.25}], "agreement": {"margin": 0.05, "all methods": {"on_each_member's_sign": {"agree": 5, "disagree": 0}, "on_each_pair's_order": {"agree": 9, "disagree": 0, "too_close_to_tell": 1}}, "rev-vdW-DF2 against r²SCAN+rVV10": {"on_each_member's_sign": {"agree": 5, "disagree": 0}, "on_each_pair's_order": {"agree": 10, "disagree": 0}, "mean_difference": 0.278, "mean_absolute_difference_as_percent_of_the_mean_size": 21.6, "mean_absolute_difference_in_changes_between_members_as_percent_of_their_mean_size": 21.0}, "RPBE-D3 against r²SCAN+rVV10": {"on_each_member's_sign": {"agree": 5, "disagree": 0}, "on_each_pair's_order": {"agree": 9, "disagree": 0, "too_close_to_tell": 1}, "mean_difference": 0.12, "mean_absolute_difference_as_percent_of_the_mean_size": 18.0, "mean_absolute_difference_in_changes_between_members_as_percent_of_their_mean_size": 34.6}, "HSE06-D3 against r²SCAN+rVV10": {"on_each_member's_sign": {"agree": 5, "disagree": 0}, "on_each_pair's_order": {"agree": 9, "disagree": 0, "too_close_to_tell": 1}, "mean_difference": -0.258, "mean_absolute_difference_as_percent_of_the_mean_size": 20.0, "mean_absolute_difference_in_changes_between_members_as_percent_of_their_mean_size": 20.6}, "ωB97M-V against r²SCAN+rVV10": {"on_each_member's_sign": {"agree": 5, "disagree": 0}, "on_each_pair's_order": {"agree": 10, "disagree": 0}, "mean_difference": -0.016, "mean_absolute_difference_as_percent_of_the_mean_size": 3.4, "mean_absolute_difference_in_changes_between_members_as_percent_of_their_mean_size": 6.2}}}]}